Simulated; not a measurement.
{"formula": "CeBeH5", "space_group": "Imm2", "property": "orbital make-up of the electronic states", "method": {"name": "r²SCAN, with Löwdin's projections of the states", "program": "our DFT code", "known_error": "In our tests on 61 crystals, our DFT code and VASP agreed within 0.05 eV on a centre and 1 point on a share nine times in ten, but another choice of orbitals often changes a share by 10 to 60% of itself, and typically moves a centre by 0.1 eV, or by 0.3 for an early metal's d and 0.7 for a metal's p."}, "notes": ["Our DFT code projects the states on free atoms' orbitals, made orthogonal by Löwdin's method, and our own script averages over energy, so counts and shares are approximate.", "A shell's centre is the mean energy of the middle 80% of its filled states, over all its element's atoms, and its marks are the means around their 10% and 90% points. Its count includes its share of the bonds, so a formally empty shell has one too.", "Energies are from the Fermi level, and states are counted down to −12 eV, or −17 for Ce 5d. A shell may have gaps between its marks, so its centre is a mean and needn't be a level. Weight in a distant band can pull a mark far out, and the centre too.", "Densities of states are of both spins, and are converged to about 5%, except beside narrow peaks and in dips. Those at the Fermi level are averaged over about 0.1 eV, so beside a steep edge they take in its tail.", "The rest of the states lies in shells that aren't named, such as most elements' outer s, or in no orbital, as between the atoms. Most metals' empty p shells aren't projected on, so their neighbours' counts and shares take in part of that weight.", "The d shell of Ce is wide enough to take in part of the neighbours' states, so its weight in the filled states and at the Fermi level can be too high.", "These states are calculated without spin–orbit coupling, which would split Ce 4f.", "The remaining notes are on the crystal's structure and ground state.", "r²SCAN leaves the 4f electron of trivalent Ce at the Fermi level, which can make an insulator a metal. A partly filled 4f shell has several states in r²SCAN, and a calculation can end in one that is up to 0.1 eV per atom above the lowest.", "r²SCAN can give a metal moments that are too large, or that the real one lacks, and can choose the wrong order."], "caution": "Some of these results are doubtful; see the notes after them.", "structure": {"cell": {"a": 4.664, "b": 6.418, "c": 3.823}, "sites": [["Ce", "2a", 0, 0, 0], ["Be", "2b", 0, 0.5, 0.0487], ["H", "2b", 0, 0.5, 0.4361], ["H", "8e", 0.2388, 0.3397, 0.9919]], "relaxed_in": "r²SCAN", "starting_structure": "a guess, made by putting other elements into another crystal's structure, and relaxing or resizing it with learned potentials"}, "values": {"filled_shells": {"Ce 5d": {"electrons_per_atom": 1.8, "centre_eV": -5.5, "lower_mark_eV": -8.0, "upper_mark_eV": -3.1}, "Ce 4f": {"electrons_per_atom": 1.3, "centre_eV": -0.94, "lower_mark_eV": -3.5, "upper_mark_eV": -0.6}, "H 1s": {"electrons_per_atom": 1.0, "centre_eV": -5.39, "lower_mark_eV": -8.3, "upper_mark_eV": -2.6}}, "states_at_the_fermi_level_per_eV_per_atom": 0.071, "mean_states_per_eV_per_atom_in_ranges_from_the_fermi_level": {"−1.5 to 0 eV": 0.12, "−0.3 to 0 eV": 0.019, "0 to 0.3 eV": 0.55, "0 to 1.5 eV": 1.07}, "shares_at_the_fermi_level_percent": {"Ce 4f": 74, "Ce 5d": 13, "H 1s": 4, "the rest": 9}, "states_at_the_fermi_level_per_eV_per_atom_of_its_element": {"Ce 5d": 0.066, "Ce 4f": 0.37, "H 1s": 0.004}}, "ground_state": {"method": "r²SCAN", "program": "our DFT code", "energy_above_hull_meV_per_atom": 3, "magnetic_order": "ferromagnetic", "kind_of_order_is_decided_in_this_method": false}, "notes_on_the_results": {"notes": ["Averaged over about 0.1 eV, the curve that gives the ranges' means has 0.139 at its own Fermi level, so the figures at the Fermi level depend much on how the states are smeared and sampled.", "Within 1.5 eV of the Fermi level the density of states, per eV and atom and averaged over about 0.1 eV, is highest (2.32) at +1.35 eV. Within 1.5 eV of the Fermi level it is lowest (0.012) at −0.25 eV.", "The remaining notes are on the crystal's structure and ground state.", "The magnetic order is undecided, since the lowest states are too close to rank with confidence."]}, "run_times": {"this_property": ["Our DFT code, r²SCAN single point with density of states (7 atoms, 12×12×12 k-mesh, 22×22×22 k-mesh for the density of states, spin-polarised): 39 s on 16 vCPUs (AMD EPYC)."]}}